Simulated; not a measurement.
{"formula": "Cs3Ag(PO4)2", "space_group": "C2/m", "property": "effective masses", "method": {"name": "r²SCAN without spin–orbit coupling or phonons, as the bare bands' conductivity masses, averaged over each edge's carriers at 300 K", "program": "The DFT code and BoltzTraP2 26.3.1"}, "notes": ["A carrier's mass is the harmonic mean over directions.", "The distance to the next band is the least at one k-point, among the states within 0.1 eV of the edge.", "Values are capped at 50 mₑ. A heavier mass is only rough, and the interpolation's noise can make it far too light.", "Coordinates of k are in the reciprocal axes of the conventional cell.", "The remaining notes are on the crystal's structure and ground state.", "In our tests on oxides and fluorides of Cu or Ag that is beyond divalent, the gap in r²SCAN was typically 45 to 65% narrower than HSE06's, which may itself be too wide."], "caution": "Some of these results are doubtful; see the notes after them.", "structure": {"cell": {"a": 12.771, "b": 5.206, "c": 8.399, "beta": 97.21}, "sites": [["Cs", "2a", 0, 0, 0], ["Cs", "4i", 0.2887, 0, 0.7382], ["Ag", "2c", 0, 0, 0.5], ["P", "4i", 0.4135, 0, 0.2907], ["O", "4i", 0.326, 0, 0.395], ["O", "4i", 0.3785, 0, 0.1107], ["O", "8j", 0.0113, 0.2583, 0.6783]], "relaxed_in": "r²SCAN", "starting_structure": "a guess, made by putting other elements into another crystal's structure, and relaxing or resizing it with learned potentials"}, "values": {"electron_mass_mₑ": 3.3, "electron_masses_by_direction_mₑ": {"along b": 1.2, "at 3° from c": 13, "at 3° from the normal to the bc plane": "over 50"}, "electron_density_of_states_mass_mₑ": 7.2, "effective_density_of_conduction_states_at_300_K_per_cm3": 4.8e+20, "conduction_bottom_at": "zone-boundary point k = (0.5, 0.5, 0)", "distance_to_the_next_conduction_band_eV": 4.97, "hole_mass_mₑ": 7.2, "hole_masses_by_direction_mₑ": {"at 9° from c": 5.2, "along b": 5.2, "at 9° from the normal to the bc plane": 30}, "hole_density_of_states_mass_mₑ": 16, "effective_density_of_valence_states_at_300_K_per_cm3": 1.6e+21, "valence_top_at": "zone-boundary point k = (1, 0, −0.5)", "distance_to_the_next_valence_band_eV": 0.0}, "ground_state": {"method": "r²SCAN", "program": "dft", "energy_above_hull_meV_per_atom": 0, "magnetic_order": "none"}, "notes_on_the_results": {"notes": ["Electrons, whose edge lies at the zone-boundary point k = (0.5, 0.5, 0): 1.20 mₑ along b, 13.2 at 3° from c and 340 at 3° from the normal to the bc plane, with a harmonic mean of 3.30. Their density-of-states mass, with all bands and valleys, is 7.20 mₑ. At the edge's own wavevector, the next band lies 5.32 eV higher. Among the states within 0.1 eV of the edge, that vertical distance falls to about 4.97 eV.", "Two bands meet at the valence top, to within 5 meV.", "The gap of these bands, 1.08 eV, is well under HSE06's with spin–orbit coupling, 1.88, so their edges may be other states than the real ones, or have other shapes."], "on_the_method": {"known_error": "We have no test on bands as narrow as its electrons' and holes', whose masses depend strongly on the functional, and whose real carriers often hop as small polarons."}}, "run_times": {"this_property": ["r²SCAN single point with band energies, 5 runs (14 atoms, 36 k-points): from 6 s (bands at 58 k-points) to 23 s (bands at 304 k-points) on 16 vCPUs, summing to 58 s.", "r²SCAN single point with band energies (14 atoms, 36 k-points, bands at 1 k-point): 10 s on 4 vCPUs (Intel Xeon).", "BoltzTraP2, band interpolation and Boltzmann transport (14 atoms, 6 bands, 586 irreducible k-points): 5 s on 4 vCPUs (AMD EPYC).", "Together these used 16 vCPU-minutes."]}}